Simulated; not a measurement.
{"formula": "Sr5Mg18Si13", "space_group": "P-62m", "property": "Bader charges", "method": {"name": "r²SCAN, with Bader's analysis of the density", "program": "our DFT code", "known_error": "In our tests on over 100 crystals, our DFT code's and VASP's mean charges of an element differed by 0.01 e in the median, and by about 0.3 e at most, in perchlorates, where our DFT code's match a calculation with all the electrons."}, "notes": ["Sites are numbered by element in the order of the structure's list, and are given only where an element's atoms differ by 0.05 e or more.", "A Bader charge is not an oxidation state: in a salt it's usually smaller, and in an alloy it also counts how the atoms share the space.", "Our own script averages the atoms' charges, and gives any maximum of the density on a bond between two like atoms of a non-metal or metalloid to those atoms.", "Electrons between the atoms, as in an electride, count as an atom's unless the density has a maximum there."], "values": {"mean_charges_e": {"Sr": 1.37, "Mg": 1.53, "Si": -2.64}, "charges_of_unlike_sites_e": {"Si1": -0.74, "Si2": -3.05, "Si3": -2.1, "Si4": -3.02}, "mean_basin_volumes_Å3": {"Sr": 20.2, "Mg": 7.1, "Si": 42.8}}, "structure": {"cell": {"a": 14.383, "c": 4.381}, "sites": [["Sr", "2c", "1/3", "2/3", 0], ["Sr", "3g", 0.1739, 0, 0.5], ["Mg", "3f", 0.5553, 0, 0], ["Mg", "3g", 0.7198, 0, 0.5], ["Mg", "6j", 0.1765, 0.8034, 0], ["Mg", "6k", 0.1229, 0.4804, 0.5], ["Si", "1a", 0, 0, 0], ["Si", "3f", 0.3646, 0, 0], ["Si", "3f", 0.834, 0, 0], ["Si", "6k", 0.1674, 0.6877, 0.5]], "relaxed_in": "r²SCAN", "starting_structure": "a guess, made by putting other elements into another crystal's structure, and relaxing or resizing it with learned potentials"}, "ground_state": {"method": "r²SCAN", "program": "our DFT code", "energy_above_hull_meV_per_atom": 0, "magnetic_order": "none"}, "run_times": {"this_property": ["Our DFT code, r²SCAN single point with Bader charges (36 atoms, 176 k-points): 52 s on 16 vCPUs (Intel Xeon)."]}}